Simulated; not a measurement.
{"formula": "Ba(OH)Cl·4H2O", "space_group": "P-1", "property": "effective masses", "method": {"name": "r²SCAN+rVV10 without spin–orbit coupling or phonons, as the bare bands' conductivity masses, averaged over each edge's carriers at 300 K", "program": "The DFT code and BoltzTraP2 26.3.1", "known_error": "We have no test on bands as narrow as its holes', whose masses depend strongly on the functional, and whose real carriers often hop as small polarons, while in our tests the electrons' masses of 12 semiconductors were 8% off HSE06's."}, "notes": ["A carrier's mass is the harmonic mean over directions.", "The distance to the next band is the least at one k-point, among the states within 0.1 eV of the edge.", "Coordinates of k are in the reciprocal axes of the conventional cell.", "The remaining notes are on the crystal's structure and ground state.", "The gap in r²SCAN+rVV10 is typically 20 to 30% too narrow, by our tests."], "caution": "Some of these results are doubtful; see the notes after them.", "structure": {"cell": {"a": 6.22, "b": 7.213, "c": 7.913, "alpha": 90.55, "beta": 72.41, "gamma": 89.85}, "sites": [["Ba", "2i", 0.1736, 0.4401, 0.2194], ["O", "2i", 0.162, 0.6729, 0.9322], ["O", "2i", 0.1909, 0.6826, 0.4989], ["O", "2i", 0.2047, 0.3095, 0.6695], ["O", "2i", 0.4504, 0.3186, 0.8925], ["O", "2i", 0.4898, 0.284, 0.3528], ["H", "2i", 0.1413, 0.7953, 0.9874], ["H", "2i", 0.1239, 0.192, 0.6881], ["H", "2i", 0.1736, 0.8022, 0.4489], ["H", "2i", 0.2991, 0.6851, 0.8252], ["H", "2i", 0.3163, 0.3027, 0.5457], ["H", "2i", 0.3188, 0.6991, 0.5524], ["H", "2i", 0.3623, 0.313, 0.8068], ["H", "2i", 0.47, 0.7996, 0.12], ["H", "2i", 0.4629, 0.1553, 0.3306], ["Cl", "2i", 0.1685, -0.006, 0.2149]], "relaxed_in": "r²SCAN+rVV10", "starting_structure": "a guess, made by putting other elements into a known structure and scaling its cell"}, "values": {"electron_mass_mₑ": 0.53, "electron_masses_by_direction_mₑ": {"at 17° from [101]": 0.49, "at 3° from [10−1]": 0.51, "along b": 0.61}, "electron_mass_within_layers_mₑ": 0.5, "electron_density_of_states_mass_mₑ": 0.53, "effective_density_of_conduction_states_at_300_K_per_cm3": 9.6e+18, "conduction_bottom_at": "Γ", "distance_to_the_next_conduction_band_eV": 1.83, "hole_mass_mₑ": 10, "hole_masses_by_direction_mₑ": {"at 15° from a": 5.1, "at 12° from [1−1−1]": 16, "at 7° from [01−1]": 24}, "hole_mass_within_layers_mₑ": 8.3, "hole_density_of_states_mass_mₑ": 11, "effective_density_of_valence_states_at_300_K_per_cm3": 8.7e+20, "valence_top_at": "zone-boundary point k = (0.5, 0, 0.5)", "distance_to_the_next_valence_band_eV": 0.01}, "ground_state": {"method": "r²SCAN+rVV10", "program": "dft", "energy_above_hull_meV_per_atom": 7, "magnetic_order": "none"}, "notes_on_the_results": {"notes": ["HSE06 puts the valence top near k = (0.51, 0.08, 0.35), so the holes' masses may differ from these."]}, "run_times": {"this_property": ["r²SCAN+rVV10 single point with band energies, 6 runs (32 atoms, 32 k-points): from 7 s (bands at 82 k-points) to 38 s (bands at 262 k-points) on 16 vCPUs, summing to 1.8 min.", "BoltzTraP2, band interpolation and Boltzmann transport (32 atoms, 8 bands, 607 irreducible k-points): 9 s on 4 vCPUs (AMD EPYC).", "Together these used 29 vCPU-minutes."]}}